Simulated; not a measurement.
{"formula": "YPd2Au3", "space_group": "Imm2", "property": "plasma frequency and Fermi velocity", "method": {"name": "r²SCAN", "program": "The DFT code and BoltzTraP2 26.3.1", "known_error": "In our tests on 28 metals, its plasma frequencies missed the measured ones by 13% in the median and were mostly too high, most of all in the magnets Fe and FeSn, at 1.7 and 2.6 times the measured."}, "notes": ["BoltzTraP2 interpolated the bands from 729 irreducible k-points. The sums over the Fermi surface are at 300 K, without spin–orbit coupling. The plasma frequency is Drude's, unscreened. All electrons are taken to have one mean free path λ, which isn't calculated. Correlations that make electrons heavier are left out."], "values": {"plasma_frequency_eV": 3.6, "rms_fermi_velocity_1e5_m_per_s": 6.62, "resistivity_times_mean_free_path_1e-16_ohm_m2": 25.7, "lowest_plasma_frequency_eV": 3.17, "highest_plasma_frequency_eV": 3.98, "resistivity_times_mean_free_path_along_best_axis_1e-16_ohm_m2": 21.6, "resistivity_times_mean_free_path_along_worst_axis_1e-16_ohm_m2": 31.6}, "structure": {"cell": {"a": 5.382, "b": 5.426, "c": 7.566}, "sites": [["Y", "2a", 0, 0, 0], ["Pd", "4d", 0, 0.2493, 0.3713], ["Au", "2b", 0, 0.5, 0.742], ["Au", "4c", 0.2496, 0, 0.6204]], "relaxed_in": "r²SCAN", "starting_structure": "a guess, made by putting other elements into another crystal's structure, and relaxing or resizing it with learned potentials"}, "ground_state": {"method": "r²SCAN", "program": "dft", "energy_above_hull_meV_per_atom": 0, "magnetic_order": "none"}, "notes_on_the_results": {"notes": ["The plasma frequency is 3.98 eV along a, 3.60 along c and 3.17 along b, with a root mean square of 3.60. On their own k-mesh, these sums have 0.21 states per eV and atom at the Fermi level.", "The resistivity times λ is 21.6 × 10⁻¹⁶ Ω m² along a, 25.8 along c and 31.6 along b, with a harmonic mean of 25.7."]}, "run_times": {"this_property": ["r²SCAN single point with band energies (6 atoms, 432 k-points, bands at 125 k-points): 38 s on 4 vCPUs (AMD EPYC).", "r²SCAN single point with band energies, 4 runs (6 atoms, 432 k-points): from 14 s (bands at 320 k-points) to 28 s (bands at 729 k-points) on 16 vCPUs (AMD EPYC), summing to 77 s.", "BoltzTraP2, band interpolation and Boltzmann transport, 3 runs (6 atoms, 5 bands): from 7 s (125 irreducible k-points) to 9 s (729 irreducible k-points) on 4 vCPUs (AMD EPYC), summing to 24 s.", "Together these used 25 vCPU-minutes."]}}